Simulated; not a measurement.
{"formula": "FrTl4Cl5", "space_group": "Immm", "property": "phonon spectrum", "method": {"name": "harmonic phonons by finite displacements in r²SCAN+rVV10", "program": "Our DFT code for the forces and phonopy 4.13 for the interpolation, with our own scripts for the force constants and sums", "known_error": "In our tests of r²SCAN, 11 of 136 crystals with a measured structure had an imaginary mode, and in 7 crystals whose lowest mode was at 20i to 73i cm⁻¹, VASP's lay within 9 cm⁻¹ of it."}, "notes": ["The force constants are from frozen waves at 5 distinct wavevectors, on a superlattice that is at least 9 Å across.", "The LO–TO splitting is from Born charges and ε∞ found by perturbation theory in our DFT code with r²SCAN.", "The optical frequencies at Γ are without the shift of the longitudinal modes.", "The zone's boundary is listed only where a wave doubles the cell.", "The dispersion's lines are in the reciprocal axes of the conventional cell, and run from Γ up to the wave that doubles the primitive cell. A point with * is interpolated, which is least sure for the lowest branches, and can make a real mode imaginary. At ζ = 0 the longitudinal modes have their shift for that direction. On a superlattice under 10 Å across, a low mode with * can be off by half or more, as one was in our test of HfVGe.", "A negative frequency is an imaginary one.", "Wavevectors q are in the reciprocal axes of the conventional cell.", "The vibrations are calculated without spin–orbit coupling, which can shift them with such heavy atoms.", "The remaining notes are on the crystal's structure and ground state.", "Nearly all the compounds of Fr from which the hull is built are copies of like elements' compounds, so a missing competing phase is likelier than usual.", "Without spin–orbit coupling, the gap in r²SCAN+rVV10 of a halide of Tl or Pb is typically about 10% too narrow.", "With spin–orbit coupling a gap in r²SCAN+rVV10 is usually too narrow, so it needn't be nearer the real one than the gap without."], "caution": "Some of these results are doubtful; see the notes after them.", "values": {"has_imaginary_modes": true, "most_imaginary_frequency_cm-1": -28, "most_imaginary_at": "q = (0, 0, 1)", "highest_frequency_cm-1": 189, "optical_frequencies_at_gamma_cm-1": [-27, -18, 9, 14, 22, 31, 33, 35, 36, 41, 41, 46, 48, 53, 58, 62, 62, 76, 95, 104, 112, 120, 121, 127, 149, 162, 177], "highest_longitudinal_frequency_at_gamma_cm-1": 189, "frequencies_at_zone_boundary_cm-1": {"q = (0, 0, 1)": [-28, -22, -16, -8, 12, 14, 22, 22, 25, 32, 34, 35, 37, 41, 45, 49, 56, 60, 62, 62, 88, 101, 101, 120, 120, 133, 141, 166, 168, 177], "q = (1/2, 0, 1/2)": [-22, -9, 3, 7, 12, 15, 16, 32, 32, 36, 36, 42, 42, 43, 47, 54, 54, 56, 57, 58, 62, 90, 100, 105, 113, 121, 122, 144, 147, 177], "q = (0, 1/2, 1/2)": [16, 16, 18, 22, 31, 31, 31, 33, 35, 36, 42, 51, 55, 62, 63, 73, 76, 95, 96, 99, 103, 104, 111, 120, 122, 133, 140, 152, 152, 188], "q = (1/2, 1/2, 0)": [19, 23, 26, 28, 30, 31, 35, 36, 38, 39, 40, 51, 56, 57, 61, 62, 72, 88, 92, 94, 99, 100, 102, 112, 120, 122, 124, 145, 152, 185]}, "dispersion_cm-1": {"(ζ, 0, 0)": {"ζ = 0": [-27, -18, 0, 0, 0, 9, 18, 22, 31, 33, 35, 36, 41, 41, 46, 48, 53, 58, 62, 76, 82, 95, 112, 120, 121, 127, 149, 162, 169, 177], "ζ = 1/2*": [-7, -7, 10, 14, 15, 17, 18, 22, 23, 35, 37, 41, 42, 43, 50, 53, 54, 54, 57, 60, 62, 93, 94, 105, 118, 121, 123, 141, 149, 177], "ζ = 1": [-28, -22, -16, -8, 12, 14, 22, 22, 25, 32, 34, 35, 37, 41, 45, 49, 56, 60, 62, 62, 88, 101, 101, 120, 120, 133, 141, 166, 168, 177]}, "(0, ζ, 0)": {"ζ = 0": [-27, 0, 0, 0, 9, 10, 14, 25, 31, 33, 35, 36, 41, 41, 48, 52, 53, 58, 62, 76, 95, 104, 112, 120, 121, 126, 127, 149, 162, 189], "ζ = 1/2*": [4, 7, 25, 28, 30, 30, 31, 34, 34, 36, 44, 46, 58, 62, 62, 73, 76, 94, 96, 99, 103, 103, 110, 121, 121, 136, 138, 151, 153, 188], "ζ = 1": [-28, -22, -16, -8, 12, 14, 22, 22, 25, 32, 34, 35, 37, 41, 45, 49, 56, 60, 62, 62, 88, 101, 101, 120, 120, 133, 141, 166, 168, 177]}, "(0, 0, ζ)": {"ζ = 0": [-27, -18, 0, 0, 0, 9, 14, 22, 31, 33, 35, 38, 41, 41, 46, 48, 53, 59, 62, 62, 95, 104, 111, 112, 120, 121, 148, 162, 170, 177], "ζ = 1/2*": [-28, -17, -13, -6, 11, 13, 16, 22, 25, 29, 34, 36, 41, 45, 46, 49, 51, 60, 61, 62, 96, 97, 103, 119, 121, 126, 145, 164, 169, 177], "ζ = 1": [-28, -22, -16, -8, 12, 14, 22, 22, 25, 32, 34, 35, 37, 41, 45, 49, 56, 60, 62, 62, 88, 101, 101, 120, 120, 133, 141, 166, 168, 177]}}, "density_of_states": {"bin_width_cm-1": 10, "percent_of_modes": [1, 4, 13, 15, 8, 10, 6, 4, 4, 5, 5, 6, 6, 3, 3, 2, 0, 1, 2], "percent_imaginary": 1.3}, "mean_frequency_cm-1": null, "zero_point_energy_meV_per_atom": null, "vibrational_entropy_J_per_K_mol_atoms": null, "isochoric_heat_capacity_J_per_K_mol_atoms": null}, "structure": {"cell": {"a": 4.566, "b": 6.54, "c": 23.036}, "sites": [["Fr", "2a", 0, 0, 0], ["Tl", "4i", 0, 0, 0.207], ["Tl", "4i", 0, 0, 0.3984], ["Cl", "2d", 0.5, 0, 0.5], ["Cl", "4j", 0.5, 0, 0.1146], ["Cl", "4j", 0.5, 0, 0.3061]], "relaxed_in": "r²SCAN+rVV10", "starting_structure": "a guess, made by putting other elements into another crystal's structure, with its cell estimated from like compounds, by learned potentials and a fit to DFT's volumes"}, "ground_state": {"method": "r²SCAN+rVV10", "program": "our DFT code", "energy_above_hull_meV_per_atom": 52, "magnetic_order": "none"}, "notes_on_the_results": {"notes": ["There are imaginary modes at 3 of the 5 wavevectors that were calculated. The lowest calculated mode is 28i cm⁻¹ at the zone-boundary point q = (0, 0, 1). It has 72% of its kinetic energy on Cl and 20% on Tl, and moves the atoms mostly along b. Cl moves furthest. So the crystal would distort at 0 K, unless zero-point motion prevents it. Heat can make such a structure stable, which harmonic phonons can't show.", "The sums over the modes don't count as values, since they need every mode to be real. With every imaginary mode, which is 1.3% of all, taken as a real one of the same size, the sums over the zone give a mean frequency of 71 cm⁻¹, a zero-point energy of 13.2 meV per atom, and at 298 K an entropy of 57.4 and a heat capacity of 24.6 J/(K·mol of atoms). The lowest gap in the spectrum runs from 170 to 177 cm⁻¹."]}, "run_times": {"this_property": ["Our DFT code, r²SCAN+rVV10 single point (10 atoms, 72 k-points): 2.6 min on 4 vCPUs (Intel Xeon).", "Our DFT code, r²SCAN+rVV10 single point, 48 runs: from 76 s (10 atoms, 72 k-points) to 12 min (20 atoms, 36 k-points) on 16 vCPUs, summing to 2.7 h.", "Our DFT code, r²SCAN DFPT permittivity and Born charges with their ground state (10 atoms, 25 k-points, 36-point k-mesh for the field's response in a reduced basis, 256-point k-mesh for the sum of the electric susceptibility): 94 s on 16 vCPUs (Intel Xeon).", "phonopy, phonon spectrum and thermal properties from given force constants (10 atoms): 2 s on 4 vCPUs (AMD EPYC).", "phonopy, phonon density of states from given force constants (10 atoms): 1 s on 4 vCPUs (AMD EPYC).", "phonopy, phonon dispersion from given force constants (10 atoms): 1 s on 4 vCPUs (AMD EPYC).", "Together these used 44 vCPU-hours."]}}